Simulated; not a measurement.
{"formula": "Ga2O(PO4)", "space_group": "P-1", "property": "phonon spectrum", "method": {"name": "harmonic phonons by finite displacements in r²SCAN", "program": "The DFT code for the forces and phonopy 4.13 for the interpolation, with our own scripts for the force constants and sums", "known_error": "In our tests of r²SCAN on insulators without moments, the highest optical frequency at Γ, without any longitudinal shift, was typically 1.3% from the measured one (91 crystals) and the entropy at 298 K 1.2% (62), with nine in ten within about 6 and 4%, but one soft polar mode was 30% too low."}, "notes": ["The force constants are from frozen waves at 8 distinct wavevectors, on a superlattice that is at least 9 Å across.", "The LO–TO splitting is from Born charges and ε∞ found by perturbation theory with r²SCAN.", "The optical frequencies at Γ are without the shift of the longitudinal modes.", "On a superlattice under 10 Å across the displacements may be off by 5% or more, since it has few of the long waves on which they rest.", "The sums over the modes are given whether or not the crystal survives to each temperature, and leave out anharmonicity and thermal expansion.", "An instability between the calculated wavevectors could be missed, as could a weak one to a uniform strain.", "The Debye temperature is that of a Debye spectrum with the same mean frequency, and can lie far from the usual one, which rests on the sound waves.", "The dispersion's lines are in the reciprocal axes of the conventional cell, and run from Γ up to the wave that doubles the primitive cell. A point with * is interpolated, which is least sure for the lowest branches, and can make a real mode imaginary. At ζ = 0 the longitudinal modes have their shift for that direction. On a superlattice under 10 Å across, a low mode with * can be off by half or more, as one was in our test of HfVGe.", "Wavevectors q are in the reciprocal axes of the conventional cell.", "The remaining notes are on the crystal's structure and ground state.", "The gap in r²SCAN is typically 20 to 30% too narrow, by our tests."], "values": {"has_imaginary_modes": false, "highest_frequency_cm-1": 1207, "optical_frequencies_at_gamma_cm-1": [77, 130, 134, 138, 172, 180, 189, 192, 206, 217, 227, 247, 247, 264, 287, 287, 295, 309, 333, 355, 377, 391, 418, 425, 443, 471, 478, 499, 525, 534, 571, 573, 591, 626, 638, 654, 767, 924, 926, 944, 946, 1082, 1087, 1123, 1127], "highest_longitudinal_frequency_at_gamma_cm-1": 1207, "frequencies_at_zone_boundary_cm-1": {"q = (0, 1/2, 0)": [56, 95, 102, 105, 112, 147, 167, 167, 182, 192, 200, 209, 216, 220, 245, 247, 262, 266, 285, 299, 321, 345, 355, 382, 391, 419, 420, 443, 483, 484, 497, 520, 553, 562, 581, 591, 645, 649, 708, 749, 918, 919, 953, 992, 1085, 1107, 1124, 1132], "q = (0, 1/2, 1/2)": [68, 84, 88, 115, 139, 144, 151, 157, 162, 190, 201, 209, 222, 233, 237, 259, 260, 273, 297, 300, 319, 341, 361, 362, 400, 400, 421, 459, 482, 491, 500, 539, 550, 556, 579, 586, 648, 655, 684, 751, 922, 923, 945, 985, 1081, 1101, 1138, 1142], "q = (0, 0, 1/2)": [71, 75, 105, 119, 126, 136, 137, 154, 170, 185, 198, 210, 212, 216, 242, 258, 259, 270, 275, 304, 310, 343, 370, 386, 388, 430, 434, 450, 468, 481, 508, 524, 537, 572, 582, 593, 646, 648, 664, 766, 911, 934, 951, 962, 1078, 1094, 1125, 1198], "q = (1/2, 1/2, 0)": [73, 95, 100, 123, 128, 152, 173, 180, 192, 194, 195, 210, 215, 244, 244, 257, 266, 268, 292, 313, 326, 340, 343, 363, 405, 410, 436, 442, 458, 500, 506, 518, 544, 567, 573, 573, 641, 652, 667, 754, 920, 928, 935, 962, 1069, 1070, 1157, 1204], "q = (1/2, 1/2, 1/2)": [81, 91, 96, 127, 135, 143, 158, 160, 174, 180, 197, 215, 240, 241, 248, 264, 280, 291, 293, 306, 313, 326, 355, 386, 388, 409, 413, 443, 457, 499, 516, 521, 533, 571, 573, 586, 631, 653, 669, 755, 911, 916, 944, 979, 1063, 1081, 1164, 1188], "q = (1/2, 0, 0)": [92, 95, 110, 128, 140, 145, 158, 169, 180, 184, 197, 210, 212, 230, 246, 255, 265, 280, 287, 306, 308, 342, 354, 378, 384, 414, 431, 431, 468, 484, 515, 523, 550, 552, 575, 580, 647, 650, 692, 757, 914, 918, 948, 971, 1066, 1071, 1180, 1184], "q = (1/2, 0, 1/2)": [93, 97, 112, 113, 118, 129, 155, 170, 184, 187, 197, 213, 230, 239, 240, 257, 269, 273, 293, 300, 320, 337, 354, 372, 380, 408, 430, 449, 460, 489, 506, 523, 542, 558, 572, 599, 648, 655, 680, 752, 919, 923, 937, 978, 1068, 1077, 1169, 1184]}, "dispersion_cm-1": {"(ζ, 0, 0)": {"ζ = 0": [0, 0, 0, 77, 130, 137, 150, 172, 182, 191, 192, 206, 227, 236, 247, 247, 264, 287, 295, 300, 312, 333, 374, 380, 391, 418, 426, 443, 472, 478, 499, 527, 543, 572, 573, 591, 634, 654, 700, 767, 924, 926, 944, 966, 1082, 1096, 1123, 1192], "ζ = 1/4*": [65, 72, 92, 128, 130, 144, 157, 164, 168, 179, 202, 212, 218, 231, 240, 252, 262, 270, 290, 313, 322, 344, 355, 374, 393, 413, 430, 437, 468, 481, 499, 529, 551, 559, 576, 582, 645, 652, 695, 762, 919, 922, 945, 968, 1074, 1081, 1154, 1190], "ζ = 1/2": [92, 95, 110, 128, 140, 145, 158, 169, 180, 184, 197, 210, 212, 230, 246, 255, 265, 280, 287, 306, 308, 342, 354, 378, 384, 414, 431, 431, 468, 484, 515, 523, 550, 552, 575, 580, 647, 650, 692, 757, 914, 918, 948, 971, 1066, 1071, 1180, 1184]}, "(0, ζ, 0)": {"ζ = 0": [0, 0, 0, 77, 130, 135, 171, 172, 189, 192, 206, 216, 219, 227, 247, 250, 264, 287, 295, 295, 333, 335, 357, 380, 391, 418, 426, 443, 471, 478, 499, 528, 542, 573, 575, 591, 627, 654, 707, 767, 924, 927, 944, 999, 1082, 1104, 1123, 1133], "ζ = 1/4*": [41, 59, 84, 94, 128, 128, 157, 179, 181, 195, 197, 214, 218, 226, 245, 250, 269, 277, 283, 302, 327, 340, 355, 381, 391, 415, 428, 442, 476, 485, 495, 524, 546, 566, 581, 592, 634, 652, 706, 759, 918, 926, 948, 996, 1083, 1106, 1124, 1132], "ζ = 1/2": [56, 95, 102, 105, 112, 147, 167, 167, 182, 192, 200, 209, 216, 220, 245, 247, 262, 266, 285, 299, 321, 345, 355, 382, 391, 419, 420, 443, 483, 484, 497, 520, 553, 562, 581, 591, 645, 649, 708, 749, 918, 919, 953, 992, 1085, 1107, 1124, 1132]}, "(0, 0, ζ)": {"ζ = 0": [0, 0, 0, 77, 130, 137, 140, 172, 182, 192, 200, 206, 220, 227, 247, 255, 264, 287, 292, 295, 329, 333, 357, 391, 395, 418, 425, 443, 478, 482, 499, 530, 545, 573, 590, 591, 635, 654, 666, 767, 924, 942, 944, 948, 1082, 1095, 1123, 1197], "ζ = 1/4*": [43, 52, 84, 99, 128, 134, 146, 158, 166, 179, 202, 203, 216, 233, 249, 257, 270, 277, 281, 289, 319, 349, 357, 384, 401, 418, 431, 446, 473, 488, 494, 530, 541, 573, 586, 592, 640, 652, 665, 766, 916, 937, 948, 957, 1080, 1094, 1124, 1197], "ζ = 1/2": [71, 75, 105, 119, 126, 136, 137, 154, 170, 185, 198, 210, 212, 216, 242, 258, 259, 270, 275, 304, 310, 343, 370, 386, 388, 430, 434, 450, 468, 481, 508, 524, 537, 572, 582, 593, 646, 648, 664, 766, 911, 934, 951, 962, 1078, 1094, 1125, 1198]}}, "density_of_states": {"bin_width_cm-1": 100, "percent_of_modes": [5, 17, 18, 12, 11, 12, 6, 2, 0, 8, 4, 5, 0]}, "mean_frequency_cm-1": 461, "mean_frequency_by_element_cm-1": {"Ga": 211, "P": 649, "O": 523}, "debye_temperature_of_the_mean_frequency_K": 884, "widest_gap_cm-1": 141, "branch_groups": [{"branches": 36, "range_cm-1": [0, 618], "kinetic_energy_percent": {"O": 59, "Ga": 33}}, {"branches": 3, "range_cm-1": [626, 719], "kinetic_energy_percent": {"O": 80, "P": 14}}, {"branches": 1, "range_cm-1": [749, 767], "kinetic_energy_percent": {"O": 94}}, {"branches": 4, "range_cm-1": [908, 1027], "kinetic_energy_percent": {"O": 73, "P": 27}}, {"branches": 4, "range_cm-1": [1063, 1207], "kinetic_energy_percent": {"O": 66, "P": 34}}], "zero_point_energy_meV_per_atom": 85.7, "vibrational_free_energy_meV_per_atom": {"50 K": 86, "100 K": 84, "200 K": 77, "298 K": 63, "600 K": -11, "1000 K": -162}, "vibrational_entropy_J_per_K_mol_atoms": {"50 K": 0.9, "100 K": 3.8, "200 K": 10.4, "298 K": 16.4, "600 K": 30.2, "1000 K": 41.9}, "isochoric_heat_capacity_J_per_K_mol_atoms": {"50 K": 2.2, "100 K": 6.5, "200 K": 13.0, "298 K": 16.9, "600 K": 21.9, "1000 K": 23.7}, "isochoric_specific_heat_at_298_K_J_per_g_K": 0.539, "mean_on_site_force_constant_N_per_m": {"Ga": 253, "P": 1008, "O": 336}, "rms_displacement_along_one_axis_at_298_K_Å": {"Ga": 0.079, "P": 0.06, "O": 0.078}, "rms_displacement_along_one_axis_at_0_K_Å": {"Ga": 0.04, "P": 0.038, "O": 0.054}, "rms_displacement_by_axis_at_298_K_Å": {"Ga": {"a": 0.071, "b": 0.093, "c": 0.077}, "P": {"a": 0.061, "b": 0.063, "c": 0.059}, "O": {"a": 0.078, "b": 0.082, "c": 0.076}}}, "structure": {"cell": {"a": 4.699, "b": 6.376, "c": 6.627, "alpha": 110.16, "beta": 105.3, "gamma": 101.5}, "sites": [["Ga", "2i", 0.0584, 0.3175, 0.4823], ["Ga", "2i", 0.3523, 0.8696, 0.2526], ["P", "2i", 0.3384, 0.317, 0.1115], ["O", "2i", 0.0765, 0.3031, 0.9129], ["O", "2i", 0.217, 0.1749, 0.2402], ["O", "2i", 0.2519, 0.9234, 0.5308], ["O", "2i", 0.4173, 0.7772, 0.9646], ["O", "2i", 0.4968, 0.582, 0.2894]], "relaxed_in": "r²SCAN", "starting_structure": "a guess, made by putting other elements into another crystal's structure, and relaxing or resizing it with learned potentials"}, "ground_state": {"method": "r²SCAN", "program": "dft", "energy_above_hull_meV_per_atom": 62, "magnetic_order": "none"}, "notes_on_the_results": {"notes": ["The zone's boundary is listed only where a wave doubles the cell. The softest mode there has 75% of its kinetic energy on Ga and 18% on O. Ga moves furthest."]}, "run_times": {"this_property": ["r²SCAN single point, 49 runs (16 atoms, 96 k-points): 23 to 51 s each on 4 vCPUs (Intel Xeon), summing to 27 min.", "r²SCAN single point, 168 runs (32 atoms, 48 k-points): 10 to 43 s each on 16 vCPUs, summing to 57 min.", "r²SCAN DFPT permittivity and Born charges with their ground state (16 atoms, 60 k-points, further k-points of its own for the field's response): 31 s on 16 vCPUs (Intel Xeon).", "phonopy, phonon spectrum and thermal properties from given force constants (16 atoms): 8 s on 4 vCPUs (AMD EPYC).", "phonopy, phonon density of states from given force constants (16 atoms): 4 s on 4 vCPUs (AMD EPYC).", "phonopy, phonon dispersion from given force constants (16 atoms): 1 s on 4 vCPUs (AMD EPYC).", "Together these used 17 vCPU-hours."]}}